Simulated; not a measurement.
{"formula": "Cu3SbSe4", "space_group": "P-43m", "property": "plasma frequency and Fermi velocity", "method": {"name": "r²SCAN", "program": "The DFT code and BoltzTraP2 26.3.1", "known_error": "In our tests on 28 metals, its plasma frequencies missed the measured ones by 13% in the median and were mostly too high, most of all in the magnets Fe and FeSn, at 1.7 and 2.6 times the measured."}, "notes": ["BoltzTraP2 interpolated the bands from 285 irreducible k-points. The sums over the Fermi surface are at 300 K, without spin–orbit coupling. The plasma frequency is Drude's, unscreened. All electrons are taken to have one mean free path λ, which isn't calculated. Correlations that make electrons heavier are left out.", "The remaining notes are on the crystal's structure and ground state.", "r²SCAN puts Cu's and Ag's filled d levels too high, so such a compound's gap is typically 0.6 to 1.1 eV too narrow, and can close."], "values": {"plasma_frequency_eV": 2.41, "rms_fermi_velocity_1e5_m_per_s": 4.38, "resistivity_times_mean_free_path_1e-16_ohm_m2": 38.5}, "structure": {"cell": {"a": 5.658}, "sites": [["Cu", "3c", 0, 0.5, 0.5], ["Sb", "1a", 0, 0, 0], ["Se", "4e", 0.2671, 0.2671, 0.2671]], "relaxed_in": "r²SCAN", "starting_structure": "a guess, made by putting other elements into a known structure and scaling its cell"}, "ground_state": {"method": "r²SCAN", "program": "dft", "energy_above_hull_meV_per_atom": 0, "magnetic_order": "none"}, "notes_on_the_results": {"notes": ["On their own k-mesh, these sums have 0.26 states per eV and atom at the Fermi level."]}, "run_times": {"this_property": ["r²SCAN single point with band energies, 3 runs (8 atoms, 256 k-points): from 17 s (bands at 28 k-points) to 34 s (bands at 140 k-points) on 4 vCPUs (AMD EPYC), summing to 72 s.", "r²SCAN single point with band energies, 4 runs (8 atoms, 256 k-points): from 15 s to 23 s (both of those: bands at 320 k-points) on 16 vCPUs (AMD EPYC), summing to 74 s.", "BoltzTraP2, band interpolation and Boltzmann transport, 4 runs (8 atoms, 4 bands): from 3 s (28 irreducible k-points) to 6 s (285 irreducible k-points) on 4 vCPUs (AMD EPYC), summing to 17 s.", "Together these used 26 vCPU-minutes."]}}